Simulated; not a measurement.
{"property": "segregation of a dopant, solute or vacancy to a planar fault", "host": "NiAl", "host_structure": "B2", "fault": "antiphase boundary on (1 1 0), with a shift of 1/2[1 -1 1]", "guest": "Mo on a site of Ni", "series": ["Guests on sites of Ni at the antiphase boundary on (1 1 0), with a shift of 1/2[1 -1 1] in B2 NiAl"], "definition": "A segregation energy is that of the cell with the guest at a site, less that with it at the reference, 11.2 Å from the fault's middle. A negative one means that the fault binds the guest. As the clean fault relaxed, its two sides moved 0.8 Å sideways from the ideal structure's.", "method": "r²SCAN, with plane waves and PAW, in a fixed periodic cell of 144 sites, in which the faults lie 24 Å apart and the guest 8.1 Å from its images. The learned potential PET-MAD, which knows no charge, relaxed 15 starts, with the guest or its neighbours pushed off each site. r²SCAN relaxed every atom, from each ideal site, keeping each start's symmetry. The plane waves faded out smoothly about a cutoff of 480 eV, with Gaussian smearing of 0.2 eV, and energies are taken to zero width. It was relaxed on 3×3×1 k-points, and its energy is on 9×8×2. The DFT code's search for lower electronic states ran on each final structure, on the coarser mesh, and included magnetic ones. PBEsol and RPBE repeated the main sites as single points on r²SCAN's structures, at 360 and 360 eV. The structures were scaled by 0.999 for PBEsol and 1.018 for RPBE, which brings the pure host to that functional's own volume. There is no spin–orbit coupling, and no vibration or temperature. Neighbours are listed out to 3.03 Å, or to 1.22 times the nearest one's distance if that is more.", "known_errors": "These segregation energies haven't been checked against measurements. Wider or longer cells, or denser k-meshes, moved the energies of ten substitutional solutes in nonmagnetic elemental metals by 0.005 eV (5%) on average, and at most by 0.02. Larger cells weren't tried in compounds. A search with three times the starts and no symmetry changed one of 13 cases drawn at random, none of them an interstitial, by over 0.01 eV. That was Ni in TiN, by 0.06, which can leave its site in several directions. A metal's expansion is an estimate, corrected by the finer mesh's stress and a guessed stiffness, and can differ by 0.05 Å from its relaxed structure's.", "segregation_energy_on_the_site_nearest_the_fault's_middle_eV": {"r2SCAN": -0.056, "PBEsol": -0.069, "RPBE": -0.009}, "agreement": "A method is within 0.01 of zero, so the sign is unsure. They span 0.06, or 134% of their mean size.", "sites": [{"height_ang": -1.04, "segregation_energy_eV": {"r2SCAN": -0.056, "PBEsol": -0.069, "RPBE": -0.009}, "r2SCAN": {"without_the_guest": {"neighbours_ang": "2 Al at 2.468, 2 Al at 2.477, 2 Al at 2.484, 1 Al at 2.497, 2 Ni at 2.673, 4 Ni at 2.864", "bader_charge_e": -1.8}, "neighbours_ang": "2 Al at 2.530, 3 Al at 2.593, 2 Al at 2.606, 1 Ni at 2.612, 1 Ni at 2.617, 2 Ni at 2.897, 1 Ni at 2.907, 1 Ni at 2.998", "move_off_the_site_ang": 0.15, "bader_charge_e": -2.15, "segregation_on_the_coarser_mesh_eV": -0.005}}, {"height_ang": -3.07, "segregation_energy_eV": {"r2SCAN": 0.099, "PBEsol": 0.084, "RPBE": 0.079}, "r2SCAN": {"without_the_guest": {"neighbours_ang": "2 Al at 2.449, 6 Al at 2.480, 1 Ni at 2.835, 4 Ni at 2.864, 1 Ni at 2.874", "bader_charge_e": -2.0}, "neighbours_ang": "2 Al at 2.529, 6 Al at 2.537, 1 Ni at 2.846, 1 Ni at 2.873, 2 Ni at 2.919, 2 Ni at 2.925", "move_off_the_site_ang": 0.05, "bader_charge_e": -2.84, "segregation_on_the_coarser_mesh_eV": 0.131}}, {"height_ang": -5.08, "segregation_energy_eV": {"r2SCAN": -0.016}, "r2SCAN": {"without_the_guest": {"neighbours_ang": "2 Al at 2.476, 6 Al at 2.484, 1 Ni at 2.835, 2 Ni at 2.864, 3 Ni at 2.874", "bader_charge_e": -1.92}, "neighbours_ang": "4 Al at 2.540, 4 Al at 2.550, 1 Ni at 2.874, 1 Ni at 2.893, 2 Ni at 2.902, 2 Ni at 2.918", "move_off_the_site_ang": 0.01, "bader_charge_e": -2.77, "segregation_on_the_coarser_mesh_eV": 0.006}}, {"height_ang": -9.14, "segregation_energy_eV": {"r2SCAN": 0.008}, "r2SCAN": {"without_the_guest": {"neighbours_ang": "8 Al at 2.481, 1 Ni at 2.856, 5 Ni at 2.864", "bader_charge_e": -1.93}, "neighbours_ang": "4 Al at 2.538, 4 Al at 2.549, 3 Ni at 2.892, 1 Ni at 2.898, 2 Ni at 2.918", "move_off_the_site_ang": 0.0, "bader_charge_e": -2.78, "segregation_on_the_coarser_mesh_eV": 0.017}}, {"height_ang": -11.16, "role": "the reference", "stands_at_eV": 0.0, "r2SCAN": {"without_the_guest": {"neighbours_ang": "8 Al at 2.480, 6 Ni at 2.864", "bader_charge_e": -1.94}, "neighbours_ang": "4 Al at 2.539, 4 Al at 2.547, 2 Ni at 2.893, 2 Ni at 2.899, 2 Ni at 2.918", "move_off_the_site_ang": 0.01, "bader_charge_e": -2.79}}], "relaxation_volume_at_the_reference_from_the_cell's_pressure_r2SCAN_ang3": 8.1, "clean_fault_r2SCAN": {"energy_mJ_per_m2": 550, "expansion_along_the_normal_ang": 0.09, "volume_for_each_site_ang3": 11.79}, "perfect_crystal_r2SCAN": {"space_group": "Pm-3m (221)", "unstrained_cell_to_which_the_indices_refer": {"a_ang": 2.864, "b_ang": 2.864, "c_ang": 2.864, "alpha": 90.0, "beta": 90.0, "gamma": 90.0}, "bulk_modulus_at_fixed_shape_and_sites_GPa": 176}, "structures_r2SCAN": {"about": "The atoms are those nearest the guest, in Å from it, with z along the fault's normal.", "cell_ang": [[0.0, 8.1, 0.0], [-8.592, 0.0, 0.0], [-1.432, -2.842, 24.389]], "at_a_height_of_-1.04_ang": ["Mo 0.000 0.000 0.000", "Al 1.527 -2.011 -0.171", "Al -1.527 -2.010 -0.172", "Al 0.004 1.460 2.140", "Al 1.430 2.160 -0.133", "Al -1.430 2.160 -0.135", "Al 1.459 0.084 -2.157", "Al -1.459 0.083 -2.158", "Ni -1.473 -0.659 2.054", "Ni 1.479 -0.659 2.055", "Ni 2.893 0.093 -0.099", "Ni -2.894 0.093 -0.101", "Ni -0.001 -1.960 -2.146", "Ni 0.000 2.099 -2.141", "Al 0.003 -2.622 2.032", "Al -2.839 1.378 2.065", "Al 2.845 1.379 2.067", "Ni 0.000 -3.930 -0.119", "Al 0.002 -0.618 4.038", "Ni 2.889 -1.955 -2.179", "Ni -2.888 -1.955 -2.180", "Ni 2.872 2.124 -2.145", "Ni -2.874 2.125 -2.146", "Ni 0.000 0.110 -4.181", "Ni -1.448 3.465 2.026", "Ni 1.452 3.467 2.025", "Al -2.892 -2.671 2.078", "Al 2.897 -2.672 2.077", "Ni -1.440 1.418 4.085", "Ni 1.444 1.418 4.086"], "at_the_reference": ["Mo 0.000 0.000 0.000", "Al 1.474 -2.066 0.007", "Al -1.474 -2.067 0.007", "Al -1.473 2.068 0.006", "Al 1.475 2.068 0.007", "Al 1.468 0.005 -2.081", "Al -1.466 0.005 -2.081", "Al 1.464 0.001 2.086", "Al -1.464 0.000 2.086", "Ni 0.000 -2.038 -2.050", "Ni 0.001 2.045 -2.047", "Ni 0.000 2.040 2.058", "Ni 0.001 -2.042 2.058", "Ni -2.918 0.001 0.006", "Ni 2.919 0.001 0.007", "Ni 0.001 -4.050 0.006", "Ni -2.881 -2.034 -2.052", "Ni 2.883 -2.035 -2.052", "Ni 2.884 2.042 -2.053", "Ni -2.883 2.044 -2.053", "Ni -2.882 2.038 2.061", "Ni 2.884 2.038 2.062", "Ni -2.882 -2.040 2.064", "Ni 2.884 -2.041 2.063", "Ni 0.001 0.008 -4.099", "Ni 0.000 0.009 4.103"]}, "run_times": ["r²SCAN relaxation of the perfect crystal, in the DFT code (2 atoms): 16 s on 8 vCPUs (AMD EPYC).", "a search of a boundary's structures on the learned potential PET-MAD (24 atoms): 40 s on 16 vCPUs (AMD EPYC).", "r²SCAN relaxation of a fault, with single points of it and of the perfect crystal, in the DFT code (24 atoms): 543 s on 16 vCPUs (AMD EPYC).", "a search of a guest's sites and forms on the learned potential PET-MAD (144 atoms): 65 s on 16 vCPUs (AMD EPYC).", "r²SCAN runs of the wide cell without a guest, in the DFT code, 2 runs (144 atoms): 375 to 497 s each on 16 vCPUs (AMD EPYC, Intel Xeon).", "r²SCAN relaxation and single point of a guest at one site, in the DFT code, 5 runs (144 atoms): 936 to 1,727 s each on 32 vCPUs (AMD EPYC, Intel Xeon).", "PBEsol search for the perfect crystal's volume, in the DFT code (2 atoms): 5 s on 8 vCPUs (AMD EPYC).", "PBEsol single points on r²SCAN's structures, in the DFT code, 3 runs (144 atoms): 626 to 720 s each on 16 vCPUs (AMD EPYC).", "RPBE search for the perfect crystal's volume, in the DFT code (2 atoms): 7 s on 8 vCPUs (AMD EPYC).", "RPBE single points on r²SCAN's structures, in the DFT code, 3 runs (144 atoms): 642 to 894 s each on 16 vCPUs (AMD EPYC)."]}